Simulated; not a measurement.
{"material": "Fm-3m Mg₂Sn(111) on Pm-3m CsCl(110)", "family": "junctions of semiconductors and insulators", "design": {"substrate": "CsCl", "film": "Mg2Sn", "fit": 1}, "method": "One abrupt interface between two stoichiometric slabs in vacuum, at 0 K, with the film strained to the substrate. Indices are on the axes of each space group's standard setting. Each crystal was relaxed beforehand in r²SCAN+rVV10 in VASP. The learned potential PET-MAD ranked its faces and endings, and with D3 chose the arrangement, and but for magnetic metals and some other magnets set the film's thinning and inner displacements and each slab's far face, which DFT holds as they are. r²SCAN+rVV10 in our DFT code (PAW, 480 eV, dipole correction) relaxed up to 6 Å on each side of the interface, and the same atoms of each slab alone, for up to three pairs of endings. The values are those of the pair with the highest work of separation less the cost of its two cuts, which is the potential's less what the bare slabs gain in DFT. Band edges are those of the unstrained bulk crystals in HSE06, plus any spin–orbit shift from r²SCAN in VASP, lined up by the atoms' potentials in each slab's middle, and followed to the interface along any field there.", "check_against_measurements": {"summary": "The valence offsets were compared with published measurements on 103 pairs, whatever face was measured, and the conduction offsets on 40, many of them derived from measured gaps. They were 0.91 and 0.93 eV off (root mean square). Half of the valence offsets were within 0.38 eV, but 19 missed by over 1 eV, and the worst by 3.9 eV. Sorted afterwards, those with a face that is said to be made neutral by a partly filled plane, or with a warning of a field, did no better than predicting no change, and those with a gap of over 6 eV were about 1.2 eV off. The work and the dipole are unchecked. About a fifth of the library was added after this comparison: most of its magnets, ordered alloys and semimetals, every crystal of over 24 atoms, and those with Pr, Nd or a noble gas.", "properties": {"valence offset": {"bar": "missed, with a mean error in a change of 0.92 eV, against a bar of 0.35 and 1.76 for predicting no change", "least_change_taken_as_resolved": "0.95 eV"}, "conduction offset": {"bar": "missed, with a mean error in a change of 0.70 eV, against a bar of 0.35 and 1.42 for predicting no change", "least_change_taken_as_resolved": "0.95 eV"}}}, "known_limit": "Our DFT code often warns that a k-mesh, which is shifted off Γ, lacks the crystal's symmetry. For 107 bulk crystals with that warning, the HSE06 gaps were within 0.1 eV of VASP's. Its effect on the slabs is untested.", "warnings": ["Nothing tests how far the two crystals would react in time, or whether this interface could be grown. Other faces, endings or oxygen contents can give very different values."], "caution": "Some of these results are doubtful; see the notes after them.", "substrate": {"formula": "CsCl", "space_group": "Pm-3m", "lattice_lengths_A": [4.092, 4.092, 4.092], "face": "(110)", "cells_in_the_ending": 1, "outer_planes_before_relaxing": "CsCl, CsCl at 2.9 Å", "on_the_relaxed_bare_face": "each element's outermost atom lies at a depth of 0.0 Å for Cs and 0.0 Å for Cl", "hse06_gap_eV": 6.59, "r2scan_rvv10_gap_without_spin_orbit_coupling_eV": 5.82, "spin_orbit_coupling_included": true, "bare_ionisation_energy_eV": 6.46, "bare_electron_affinity_eV": -0.12}, "film": {"formula": "Mg2Sn", "space_group": "Fm-3m", "lattice_lengths_A": [6.737, 6.737, 6.737], "face": "(111)", "cells_in_the_ending": 1, "outer_planes_before_relaxing": "Mg, Sn at 1.0 Å, Mg at 1.9 Å", "on_the_relaxed_bare_face": "each element's outermost atom lies at a depth of 0.0 Å for Mg and 0.7 Å for Sn", "note": "The lattice lengths are the unstrained crystal's, and the bare levels the strained film's.", "hse06_gap_eV": 0.04, "r2scan_rvv10_gap_without_spin_orbit_coupling_eV": 0.2, "spin_orbit_coupling_included": true, "bare_ionisation_energy_eV": 3.04, "bare_electron_affinity_eV": 3.0}, "fit": "5 cells of Mg₂Sn(111) on 4 of CsCl(110), with [1-21] along [001], in 94.7 Å² and 146 atoms; the film is strained by −0.8% and −2.8% in the plane and +1.0% along its normal", "values": {"valence_offset_eV": 5.09, "conduction_offset_eV": -1.45, "work_of_separation_J_per_m2": 0.46, "shortest_distance_across_A": 2.51, "interface_dipole_eV": 1.67, "alignment": "straddling (type I), with the lower conduction edge in Mg₂Sn and the higher valence edge in Mg₂Sn"}, "standard_errors": {}, "definitions": {"valence_offset_eV": "The film's valence edge less the substrate's.", "conduction_offset_eV": "The film's conduction edge less the substrate's.", "work_of_separation_J_per_m2": "The energy to part the interface into two relaxed slabs, with the film still strained.", "shortest_distance_across_A": "The shortest distance between an atom of the substrate and one of the film.", "interface_dipole_eV": "How far joining raises the film's levels against the substrate's, from where a common vacuum level puts them."}, "search": ["the learned potential PET-MAD, with D3's dispersion, relaxed 32 placings, and has a work of separation of 0.48 J/m² for this one", "CsCl ends, before relaxing and in one cell of its face, in CsCl, CsCl at 2.9 Å", "Mg₂Sn ends, before relaxing and in one cell of its face, in Mg, Sn at 1.0 Å, Mg at 1.9 Å"], "other_endings": [], "bonding": "shortest distance across 2.51 Å (Mg–Cl, the film's atom first); contacts within 1.17 times their covalent radii and 0.7 Å of both atoms' shortest: Mg–Cl 3.2 per nm² at 2.51–2.54 Å, Sn–Cs 6.3 per nm² at 3.86–4.48 Å, Mg–Cs 4.2 per nm² at 3.90–4.05 Å", "structure": {"cell_A": [[-8.185, 0.0, 0.0], [-4.092, -11.575, 0.0], [0.0, 0.0, 56.0]], "symbols": "Cs Cl Cs Cl Cs Cl Cs Cl Cs Cl Cs Cl Cs Cl Cs Cl Cs Cl Cs Cl Cs Cl Cs Cl Cs Cl Cs Cl Cs Cl Cs Cl Cs Cl Cs Cl Cs Cl Cs Cl Cs Cl Cs Cl Cs Cl Cs Cl Cs Cl Cs Cl Cs Cl Cs Cl Mg Sn Mg Mg Sn Mg Mg Sn Mg Mg Sn Mg Mg Sn Mg Mg Sn Mg Mg Sn Mg Mg Sn Mg Mg Sn Mg Mg Sn Mg Mg Sn Mg Mg Sn Mg Mg Sn Mg Mg Sn Mg Mg Sn Mg Mg Sn Mg Mg Sn Mg Mg Sn Mg Mg Sn Mg Mg Sn Mg Mg Sn Mg Mg Sn Mg Mg Sn Mg Mg Sn Mg Mg Sn Mg Mg Sn Mg Mg Sn Mg Mg Sn Mg Mg Sn Mg Mg Sn Mg", "substrate_atoms": 56, "positions_from_the_learned_potential_A": [[-8.18, -0.0, 7.2], [-6.14, -2.9, 7.22], [-8.18, -2.89, 10.09], [-10.23, -11.57, 10.07], [-8.18, -5.79, 13.0], [-6.14, -2.89, 13.0], [-8.18, -2.89, 15.9], [-6.14, -5.79, 15.9], [-8.18, -5.79, 18.79], [-6.14, -2.89, 18.79], [-8.19, -2.86, 21.7], [-6.13, -5.72, 21.71], [-8.14, -5.82, 24.49], [-6.28, -2.54, 24.87], [-4.09, -0.0, 7.2], [-2.05, -2.9, 7.22], [-4.08, -2.89, 10.09], [-6.14, -11.57, 10.07], [-4.09, -5.79, 13.0], [-2.05, -2.89, 13.0], [-4.09, -2.89, 15.9], [-2.05, -5.79, 15.9], [-4.09, -5.79, 18.79], [-2.05, -2.89, 18.79], [-4.11, -2.91, 21.69], [-2.09, -5.79, 21.78], [-4.21, -5.97, 24.74], [-2.18, -3.21, 24.86], [-8.18, -5.79, 7.2], [-6.14, -8.69, 7.22], [-8.18, -8.68, 10.09], [-6.14, -5.79, 10.07], [-4.09, 0.0, 13.0], [-6.14, -8.68, 13.0], [-8.18, -8.68, 15.9], [-2.05, 0.0, 15.9], [-4.09, 0.0, 18.79], [-6.14, -8.68, 18.79], [-8.23, -8.67, 21.58], [-2.04, -0.06, 21.72], [-8.13, -11.53, 24.5], [-6.26, -8.67, 24.3], [-4.09, -5.79, 7.2], [-10.23, -8.69, 7.22], [-4.08, -8.68, 10.09], [-2.05, -5.79, 10.07], [0.0, 0.0, 13.0], [-10.23, -8.68, 13.0], [-4.09, -8.68, 15.9], [-6.14, 0.0, 15.9], [0.0, 0.0, 18.79], [-10.23, -8.68, 18.79], [-4.12, -8.67, 21.62], [-10.28, -11.56, 21.78], [-4.18, -11.33, 24.73], [-10.22, -8.66, 24.78], [-8.88, -6.33, 48.8], [-10.26, -8.64, 48.09], [-3.44, -6.33, 46.99], [-10.25, -8.64, 45.12], [-3.44, -6.32, 44.1], [-8.91, -6.32, 43.1], [-3.44, -6.32, 41.17], [-8.9, -6.32, 40.17], [-10.27, -8.64, 39.17], [-8.9, -6.32, 37.24], [-10.27, -8.64, 36.24], [-3.45, -6.32, 35.25], [-10.26, -8.64, 33.31], [-3.44, -6.32, 32.32], [-8.91, -6.3, 31.26], [-3.37, -6.35, 29.42], [-8.98, -6.25, 28.24], [-10.23, -8.65, 27.24], [-4.79, -8.64, 48.8], [-6.17, -10.96, 48.09], [-7.54, -8.64, 46.99], [-6.16, -10.96, 45.12], [-7.54, -8.64, 44.1], [-4.82, -8.64, 43.1], [-7.53, -8.64, 41.17], [-4.81, -8.64, 40.17], [-6.18, -10.95, 39.17], [-4.8, -8.64, 37.24], [-6.17, -10.95, 36.24], [-7.55, -8.64, 35.25], [-6.17, -10.95, 33.31], [-7.54, -8.64, 32.32], [-4.83, -8.64, 31.23], [-7.73, -8.65, 29.38], [-4.74, -8.65, 28.29], [-6.22, -10.93, 28.08], [-0.7, -1.7, 48.8], [-2.08, -4.01, 48.09], [-3.44, -1.7, 46.99], [-2.07, -4.01, 45.12], [-3.44, -1.69, 44.1], [-0.73, -1.69, 43.1], [-3.44, -1.69, 41.17], [-0.72, -1.69, 40.17], [-2.09, -4.01, 39.17], [-0.71, -1.69, 37.24], [-2.08, -4.01, 36.24], [-3.45, -1.69, 35.25], [-2.07, -4.01, 33.31], [-3.44, -1.69, 32.32], [-0.73, -1.67, 31.28], [-3.48, -1.78, 29.41], [-0.68, -1.66, 28.36], [-2.12, -3.79, 27.28], [-8.88, -10.96, 48.8], [-6.17, -1.7, 48.09], [-11.63, -10.96, 46.99], [-6.16, -1.7, 45.12], [-11.63, -10.95, 44.1], [-8.91, -10.95, 43.1], [-11.62, -10.95, 41.17], [-8.9, -10.95, 40.17], [-6.18, -1.69, 39.17], [-8.9, -10.95, 37.24], [-6.17, -1.69, 36.24], [-11.64, -10.95, 35.25], [-6.17, -1.69, 33.31], [-11.63, -10.95, 32.32], [-8.91, -10.98, 31.26], [-11.55, -10.94, 29.42], [-8.98, -11.04, 28.24], [-6.21, -1.93, 27.27], [-4.79, -4.01, 48.8], [-6.17, -6.33, 48.09], [-7.54, -4.01, 46.99], [-6.16, -6.33, 45.12], [-7.54, -4.01, 44.1], [-4.82, -4.01, 43.1], [-7.53, -4.01, 41.17], [-4.81, -4.01, 40.17], [-6.18, -6.32, 39.17], [-4.8, -4.01, 37.24], [-6.17, -6.32, 36.24], [-7.55, -4.01, 35.25], [-6.17, -6.32, 33.31], [-7.54, -4.01, 32.32], [-4.82, -4.03, 31.29], [-7.57, -3.94, 29.41], [-4.77, -4.06, 28.37], [-6.22, -6.36, 28.09]], "relaxed_positions_A": [[-8.18, -0.0, 7.2], [-6.14, -2.9, 7.22], [-8.18, -2.89, 10.09], [-10.23, -11.57, 10.07], [-8.18, -5.79, 13.0], [-6.14, -2.89, 13.0], [-8.18, -2.89, 15.9], [-6.14, -5.79, 15.9], [-8.18, -5.79, 18.79], [-6.14, -2.89, 18.79], [-8.19, -2.86, 21.75], [-6.12, -5.71, 21.67], [-8.11, -5.82, 24.49], [-6.25, -2.55, 24.81], [-4.09, -0.0, 7.2], [-2.05, -2.9, 7.22], [-4.08, -2.89, 10.09], [-6.14, -11.57, 10.07], [-4.09, -5.79, 13.0], [-2.05, -2.89, 13.0], [-4.09, -2.89, 15.9], [-2.05, -5.79, 15.9], [-4.09, -5.79, 18.79], [-2.05, -2.89, 18.79], [-4.1, -2.92, 21.75], [-2.06, -5.79, 21.72], [-4.16, -5.99, 24.74], [-2.16, -3.2, 24.81], [-8.18, -5.79, 7.2], [-6.14, -8.69, 7.22], [-8.18, -8.68, 10.09], [-6.14, -5.79, 10.07], [-4.09, 0.0, 13.0], [-6.14, -8.68, 13.0], [-8.18, -8.68, 15.9], [-2.05, 0.0, 15.9], [-4.09, 0.0, 18.79], [-6.14, -8.68, 18.79], [-8.22, -8.67, 21.61], [-2.02, -0.06, 21.67], [-8.1, -11.53, 24.49], [-6.22, -8.67, 24.27], [-4.09, -5.79, 7.2], [-10.23, -8.69, 7.22], [-4.08, -8.68, 10.09], [-2.05, -5.79, 10.07], [0.0, 0.0, 13.0], [-10.23, -8.68, 13.0], [-4.09, -8.68, 15.9], [-6.14, 0.0, 15.9], [0.0, 0.0, 18.79], [-10.23, -8.68, 18.79], [-4.1, -8.67, 21.65], [-10.24, -11.56, 21.72], [-4.15, -11.34, 24.73], [-10.19, -8.66, 24.72], [-8.9, -6.34, 48.77], [-10.28, -8.65, 48.06], [-3.46, -6.34, 46.96], [-10.27, -8.65, 45.09], [-3.46, -6.33, 44.07], [-8.93, -6.33, 43.07], [-3.46, -6.33, 41.14], [-8.92, -6.33, 40.14], [-10.29, -8.65, 39.14], [-8.91, -6.33, 37.21], [-10.28, -8.65, 36.21], [-3.47, -6.33, 35.22], [-10.28, -8.65, 33.28], [-3.46, -6.33, 32.29], [-8.93, -6.31, 31.26], [-3.39, -6.35, 29.4], [-8.99, -6.25, 28.22], [-10.22, -8.65, 27.24], [-4.81, -8.65, 48.77], [-6.19, -10.97, 48.06], [-7.55, -8.65, 46.96], [-6.18, -10.96, 45.09], [-7.56, -8.65, 44.07], [-4.84, -8.65, 43.07], [-7.55, -8.65, 41.14], [-4.83, -8.65, 40.14], [-6.2, -10.96, 39.14], [-4.82, -8.65, 37.21], [-6.19, -10.96, 36.21], [-7.56, -8.65, 35.22], [-6.19, -10.96, 33.28], [-7.56, -8.65, 32.29], [-4.84, -8.65, 31.23], [-7.72, -8.65, 29.35], [-4.75, -8.65, 28.27], [-6.23, -10.93, 28.02], [-0.72, -1.71, 48.77], [-2.1, -4.02, 48.06], [-3.46, -1.71, 46.96], [-2.09, -4.02, 45.09], [-3.46, -1.7, 44.07], [-0.74, -1.7, 43.07], [-3.46, -1.7, 41.14], [-0.74, -1.7, 40.14], [-2.11, -4.02, 39.14], [-0.73, -1.7, 37.21], [-2.1, -4.02, 36.21], [-3.47, -1.7, 35.22], [-2.09, -4.02, 33.28], [-3.46, -1.7, 32.29], [-0.74, -1.69, 31.28], [-3.49, -1.78, 29.38], [-0.69, -1.65, 28.33], [-2.12, -3.8, 27.27], [-8.9, -10.97, 48.77], [-6.19, -1.71, 48.06], [-11.65, -10.97, 46.96], [-6.18, -1.7, 45.09], [-11.65, -10.96, 44.07], [-8.93, -10.96, 43.07], [-11.64, -10.96, 41.14], [-8.92, -10.96, 40.14], [-6.2, -1.7, 39.14], [-8.91, -10.96, 37.21], [-6.19, -1.7, 36.21], [-11.66, -10.96, 35.22], [-6.19, -1.7, 33.28], [-11.65, -10.96, 32.29], [-8.93, -10.99, 31.25], [-11.58, -10.95, 29.39], [-8.99, -11.06, 28.22], [-6.22, -1.93, 27.27], [-4.81, -4.02, 48.77], [-6.19, -6.34, 48.06], [-7.55, -4.02, 46.96], [-6.18, -6.33, 45.09], [-7.56, -4.02, 44.07], [-4.84, -4.02, 43.07], [-7.55, -4.02, 41.14], [-4.83, -4.02, 40.14], [-6.2, -6.33, 39.14], [-4.82, -4.02, 37.21], [-6.19, -6.33, 36.21], [-7.56, -4.02, 35.22], [-6.19, -6.33, 33.28], [-7.56, -4.02, 32.29], [-4.84, -4.04, 31.28], [-7.58, -3.94, 29.38], [-4.78, -4.07, 28.33], [-6.23, -6.37, 28.03]], "largest_force_eV_per_A": 0.026}, "notes_on_the_results": {"warnings": ["r²SCAN all but closes Mg₂Sn's gap, so its edges are less sure."]}, "run_times": ["structure search with the learned potential PET-MAD and D3 (146 atoms): 240 s on 16 vCPUs (AMD EPYC).", "r²SCAN+rVV10 potentials and edges of a bulk crystal in our DFT code, 2 runs (2 to 3 atoms): 4 to 5 s each on 16 vCPUs (AMD EPYC).", "HSE06 band edges of a bulk crystal in our DFT code, 2 runs (2 to 3 atoms): 5 to 6 s each on 16 vCPUs (AMD EPYC).", "r²SCAN+rVV10 relaxation of a slab in our DFT code, 3 runs (56 to 146 atoms): 27 to 283 s each on 16 vCPUs (AMD EPYC).", "r²SCAN+rVV10 single point of a slab in our DFT code, 3 runs (56 to 146 atoms): 39 to 229 s each on 16 vCPUs (AMD EPYC)."]}